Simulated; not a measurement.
{"material": "amorphous As₂₉Ge₁₈Ga₉S₃₅.₂Te₈.₈", "family": "chalcogenide glasses", "design": {"Ge": 18, "As": 29, "Sb": 0, "Si": 0, "Ga": 9, "chalcogens": {"S": 80, "Te": 20}}, "nominal_atomic_percent": {"As": 29, "Ge": 18, "Ga": 9, "S": 35.2, "Te": 8.8}, "method": "One small cell of this glass, which a learned potential quenched from the melt. r²SCAN-D3 in the DFT code relaxed the atoms without spin, in a cell whose volume the potential had set, and HSE06 was run on the result. A gap lies between a cell's highest filled and lowest empty levels at Γ. The gap without tail states leaves about four orbitals per hundred atoms out of each band. The formation energy is from the elements' crystals, with no correction. The quench is many orders of magnitude faster than any real melt's, and the glass has no hydrogen or pores, so a deposited film may be denser or lighter. This composition may crystallise or unmix when it is really melted. In tests r²SCAN-D3 lowered the potential's resting cells by 20 to 75 meV/atom, so the potential's structures are approximate.", "check_against_measurements": "None of these values has been checked against measurements.", "atoms_in_the_cell": {"As": 23, "Ga": 7, "Ge": 15, "S": 28, "Te": 7}, "shows_crystalline_order": false, "formation_energy_ev_per_atom": -0.187, "r2scan_gap_ev": 0.356, "r2scan_gap_without_tail_states_ev": 1.522, "hse06_gap_ev": 0.652, "hse06_gap_without_tail_states_ev": 1.954, "relaxation": {"converged": true, "steps": 15, "energy_change_ev": -1.89, "largest_force_left_ev_per_angstrom": 0.036}, "structure_from_the_learned_potential": {"cubic_cell_side_angstrom": 12.854, "positions_angstrom": {"As": [[2.42, 0.915, 9.699], [3.826, 4.54, 11.403], [2.453, 6.283, 12.643], [9.035, 7.3, 11.095], [4.774, 1.778, 9.587], [8.049, 11.785, 0.937], [8.115, 9.618, 10.932], [6.544, 10.054, 12.811], [12.076, 10.372, 3.261], [9.888, 10.513, 12.687], [5.832, 11.265, 3.541], [9.72, 9.601, 3.368], [9.846, 8.414, 1.211], [12.363, 0.939, 7.574], [12.415, 8.775, 10.82], [0.27, 9.923, 6.808], [11.731, 11.888, 1.283], [0.697, 12.26, 6.03], [7.572, 0.471, 11.919], [7.347, 6.12, 9.729], [11.328, 12.055, 4.919], [10.671, 10.365, 6.659], [12.345, 12.483, 9.681]], "Ga": [[3.593, 8.387, 9.487], [1.841, 0.435, 0.107], [8.196, 6.753, 4.303], [1.61, 6.067, 4.86], [6.113, 0.482, 6.546], [4.141, 3.514, 5.441], [5.054, 6.41, 6.504]], "Ge": [[5.226, 1.215, 11.974], [12.509, 4.651, 7.573], [11.901, 2.519, 1.615], [7.28, 3.286, 4.148], [11.116, 4.457, 4.297], [5.633, 6.258, 11.453], [7.486, 8.192, 7.85], [8.349, 2.748, 12.741], [4.988, 0.809, 3.04], [7.389, 8.148, 1.225], [2.608, 3.464, 2.383], [0.895, 6.686, 10.774], [4.105, 8.204, 2.845], [0.596, 10.314, 9.19], [1.119, 5.293, 1.552]], "S": [[5.656, 12.771, 8.732], [11.931, 4.648, 0.893], [1.911, 3.765, 4.651], [3.854, 10.314, 3.882], [6.668, 6.12, 0.602], [7.256, 1.489, 2.866], [8.767, 4.784, 3.264], [4.822, 3.227, 0.16], [2.766, 10.493, 9.506], [10.931, 2.207, 3.568], [3.998, 12.502, 0.102], [10.155, 7.831, 4.659], [1.537, 2.057, 11.395], [4.232, 1.21, 5.404], [0.607, 11.349, 12.852], [3.57, 7.272, 4.993], [5.109, 8.412, 7.72], [0.708, 6.945, 2.977], [0.178, 6.556, 6.553], [1.126, 1.563, 2.07], [5.434, 4.465, 3.83], [4.608, 8.247, 11.517], [10.618, 3.988, 6.599], [4.32, 4.52, 7.406], [7.36, 6.238, 6.365], [2.374, 6.54, 9.132], [6.769, 11.353, 5.565], [6.641, 8.194, 3.375]], "Te": [[7.875, 2.37, 6.501], [9.979, 11.868, 8.704], [10.71, 7.738, 9.111], [1.55, 2.643, 7.774], [7.91, 3.538, 10.119], [12.075, 4.755, 10.176], [10.774, 1.553, 12.345]]}}, "structure_relaxed_by_dft": {"cubic_cell_side_angstrom": 12.854, "positions_angstrom": {"As": [[2.221, 1.019, 9.823], [3.97, 4.625, 11.278], [2.671, 6.326, 12.586], [9.142, 7.405, 11.265], [4.642, 1.688, 9.51], [8.106, 12.018, 1.001], [8.153, 9.724, 11.013], [6.572, 10.295, 0.041], [12.194, 10.037, 3.184], [9.843, 10.566, 0.013], [5.255, 11.372, 3.312], [9.778, 9.579, 3.481], [9.82, 8.467, 1.308], [12.385, 0.695, 7.435], [12.53, 8.762, 10.955], [0.302, 9.766, 6.871], [11.857, 11.676, 1.3], [0.953, 11.993, 6.057], [7.584, 0.554, 11.794], [7.575, 6.127, 9.861], [11.672, 11.886, 4.78], [10.768, 10.264, 6.512], [12.364, 12.457, 9.625]], "Ga": [[3.773, 8.622, 9.492], [1.863, 0.47, 0.211], [8.07, 6.773, 4.345], [1.55, 5.993, 4.854], [5.874, 0.435, 6.441], [4.042, 3.589, 5.573], [4.917, 6.509, 6.624]], "Ge": [[5.225, 1.308, 11.924], [12.46, 4.501, 7.614], [11.852, 2.446, 1.534], [7.002, 3.315, 4.086], [11.051, 4.294, 4.313], [5.751, 6.35, 11.458], [7.611, 7.912, 7.883], [8.432, 2.821, 12.648], [4.537, 0.983, 3.11], [7.365, 8.312, 1.28], [2.742, 3.073, 2.53], [1.065, 6.68, 10.728], [3.835, 8.064, 2.973], [0.63, 10.264, 9.239], [1.526, 5.095, 1.458]], "S": [[5.5, 12.674, 8.62], [12.228, 4.606, 1.071], [1.846, 3.721, 4.646], [3.31, 10.319, 3.608], [6.816, 6.229, 0.585], [6.646, 1.673, 2.613], [8.636, 4.742, 3.41], [4.947, 3.372, 0.065], [2.793, 10.647, 9.585], [10.683, 2.149, 3.368], [4.054, 12.769, 0.414], [10.145, 7.619, 4.544], [1.641, 2.197, 11.619], [3.982, 1.301, 5.409], [0.857, 11.279, 0.142], [3.339, 7.371, 5.245], [5.314, 8.488, 7.735], [1.194, 6.908, 2.795], [0.162, 6.386, 6.582], [1.02, 1.454, 2.169], [5.149, 4.567, 3.844], [5.028, 8.447, 11.369], [10.711, 3.609, 6.616], [4.284, 4.575, 7.529], [7.211, 6.159, 6.358], [2.524, 6.82, 9.058], [6.329, 11.393, 5.275], [6.639, 8.297, 3.418]], "Te": [[7.599, 2.374, 6.379], [10.063, 11.898, 8.475], [10.726, 7.987, 9.274], [1.531, 2.533, 7.728], [8.264, 3.621, 9.971], [12.307, 4.695, 10.251], [10.836, 1.545, 12.221]]}}, "run_times": ["a learned potential's quench at 0.5 K/ps in LAMMPS, 4 melts to a run, 4 runs (400 to 401 atoms): 7,686 to 8,799 s each on 4 vCPUs (AMD EPYC).", "a learned potential's quench of 6 small cells in LAMMPS (79 atoms): 335 s on 4 vCPUs (AMD EPYC).", "r²SCAN-D3 relaxation, 6 runs (79 to 80 atoms): 101 to 228 s each on 16 vCPUs (AMD EPYC).", "r²SCAN-D3 single point, 6 runs (79 to 80 atoms): 9 to 15 s each on 16 vCPUs (AMD EPYC).", "HSE06 single point, 6 runs (79 to 80 atoms): 21 to 36 s each on 16 vCPUs (AMD EPYC)."]}